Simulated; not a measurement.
{"property": "segregation of a dopant, solute or vacancy to a planar fault", "host": "Pt", "host_structure": "fcc", "fault": "top of the slip by 1/6[1 1 -2] on (1 1 1)", "guest": "Ca on a site of Pt", "series": ["Guests on sites of Pt at the top of the slip by 1/6[1 1 -2] on (1 1 1) in fcc Pt"], "definition": "A segregation energy is that of the cell with the guest at a site, less that with it at the reference, 10.3 Å from the fault's middle. A negative one means that the fault binds the guest. The crystal has slipped by 0.88 of the vector, where its energy is highest, so a negative one lowers the barrier to slip.", "method": "r²SCAN, with plane waves and PAW, in a fixed periodic cell of 120 sites, in which the faults lie 23 Å apart and the guest 9.7 Å from its images. The learned potential PET-MAD, which knows no charge, relaxed 15 starts, with the guest or its neighbours pushed off each site. r²SCAN relaxed every atom, from each ideal site, keeping each start's symmetry, with each atomic plane's centre held sideways. The plane waves faded out smoothly about a cutoff of 570 eV, with Gaussian smearing of 0.2 eV, and energies are taken to zero width. It was relaxed on 4×4×1 k-points, and its energy is on 7×7×2. The DFT code's search for lower electronic states ran on each final structure, on the coarser mesh, and included magnetic ones. PBEsol and RPBE repeated the main sites as single points on r²SCAN's structures, at 330 and 330 eV. The structures were scaled by 0.994 for PBEsol and 1.013 for RPBE, which brings the pure host to that functional's own volume. There is no spin–orbit coupling, and no vibration or temperature. Neighbours are listed out to 3.40 Å, or to 1.22 times the nearest one's distance if that is more.", "known_errors": "These segregation energies haven't been checked against measurements. Wider or longer cells, or denser k-meshes, moved the energies of ten substitutional solutes in nonmagnetic elemental metals by 0.005 eV (5%) on average, and at most by 0.02. Larger cells weren't tried in compounds. A search with three times the starts and no symmetry changed one of 13 cases drawn at random, none of them an interstitial, by over 0.01 eV. That was Ni in TiN, by 0.06, which can leave its site in several directions. A metal's expansion is an estimate, corrected by the finer mesh's stress and a guessed stiffness, and can differ by 0.05 Å from its relaxed structure's.", "segregation_energy_on_the_site_nearest_the_fault's_middle_eV": {"r2SCAN": -0.22, "PBEsol": -0.199, "RPBE": -0.211}, "agreement": "The methods agree on the sign. They span 0.021, or 10% of their mean size.", "sites": [{"height_ang": -1.17, "segregation_energy_eV": {"r2SCAN": -0.22, "PBEsol": -0.199, "RPBE": -0.211}, "r2SCAN": {"without_the_guest": {"neighbours_ang": "8 Pt at 2.787, 3 Pt at 2.806, 1 Pt at 2.950", "bader_charge_e": -0.01}, "neighbours_ang": "2 Pt at 2.810, 2 Pt at 2.816, 2 Pt at 2.827, 2 Pt at 2.843, 2 Pt at 2.870, 1 Pt at 2.875, 1 Pt at 2.911", "move_off_the_site_ang": 0.08, "bader_charge_e": 1.31, "segregation_on_the_coarser_mesh_eV": -0.228}}, {"height_ang": -3.47, "segregation_energy_eV": {"r2SCAN": -0.192, "PBEsol": -0.168, "RPBE": -0.168}, "r2SCAN": {"without_the_guest": {"neighbours_ang": "3 Pt at 2.782, 6 Pt at 2.787, 3 Pt at 2.806", "bader_charge_e": 0.01}, "neighbours_ang": "2 Pt at 2.806, 4 Pt at 2.812, 2 Pt at 2.817, 1 Pt at 2.825, 3 Pt at 2.857", "move_off_the_site_ang": 0.09, "bader_charge_e": 1.3, "segregation_on_the_coarser_mesh_eV": -0.198}}, {"height_ang": -5.74, "segregation_energy_eV": {"r2SCAN": -0.028}, "r2SCAN": {"without_the_guest": {"neighbours_ang": "6 Pt at 2.784, 6 Pt at 2.787", "bader_charge_e": 0.0}, "neighbours_ang": "6 Pt at 2.806, 3 Pt at 2.812, 3 Pt at 2.818", "move_off_the_site_ang": 0.0, "bader_charge_e": 1.29, "segregation_on_the_coarser_mesh_eV": -0.035}}, {"height_ang": -8.01, "segregation_energy_eV": {"r2SCAN": 0.003}, "r2SCAN": {"without_the_guest": {"neighbours_ang": "12 Pt at 2.786", "bader_charge_e": 0.0}, "neighbours_ang": "6 Pt at 2.807, 5 Pt at 2.817, 1 Pt at 2.820", "move_off_the_site_ang": 0.01, "bader_charge_e": 1.29, "segregation_on_the_coarser_mesh_eV": -0.005}}, {"height_ang": -10.29, "role": "the reference", "stands_at_eV": 0.0, "r2SCAN": {"without_the_guest": {"neighbours_ang": "12 Pt at 2.787", "bader_charge_e": 0.0}, "neighbours_ang": "6 Pt at 2.808, 6 Pt at 2.820", "move_off_the_site_ang": 0.0, "bader_charge_e": 1.29}}], "change_in_the_fault's_energy_for_each_percent_of_those_sites_mJ_per_m2": {"about": "It's an estimate for dilute guests spread at random, with no segregation. One part sums the energies on the 6 atomic planes of Pt nearest the fault, and is uncertain by about 0.7, from the reference alone. The other is from the fault's own stress, as each per cent changes the lattice by +0.114%, taken as alike along all axes.", "r2SCAN": -16.0, "its_parts": {"from_the_sites": -21.0, "from_the_lattice": 5.0}}, "relaxation_volume_at_the_reference_from_the_cell's_pressure_r2SCAN_ang3": 5.3, "clean_fault_r2SCAN": {"energy_mJ_per_m2": 338, "expansion_along_the_normal_ang": 0.09, "volume_for_each_site_ang3": 15.37}, "perfect_crystal_r2SCAN": {"space_group": "Fm-3m (225)", "unstrained_cell_to_which_the_indices_refer": {"a_ang": 3.942, "b_ang": 3.942, "c_ang": 3.942, "alpha": 90.0, "beta": 90.0, "gamma": 90.0}, "bulk_modulus_at_fixed_shape_and_sites_GPa": 271}, "structures_r2SCAN": {"about": "The atoms are those nearest the guest, in Å from it, with z along the fault's normal.", "cell_ang": [[8.361, -4.827, 0.0], [0.0, 9.655, 0.0], [-0.167, 1.513, 22.847]], "at_a_height_of_-1.17_ang": ["Ca 0.000 0.000 0.000", "Pt -1.380 2.446 -0.064", "Pt 1.430 -2.420 -0.069", "Pt -0.163 1.594 2.316", "Pt 1.300 -0.941 2.314", "Pt -1.420 -2.442 -0.087", "Pt -2.826 -0.015 -0.084", "Pt 1.418 2.460 -0.086", "Pt 2.843 -0.005 -0.089", "Pt -1.389 -0.806 -2.378", "Pt 0.010 1.617 -2.373", "Pt 1.408 -0.805 -2.374", "Pt -1.574 -0.911 2.274", "Pt 2.591 1.494 2.239", "Pt -2.916 1.501 2.250", "Pt -0.157 -3.280 2.248", "Pt -2.763 1.609 -2.372", "Pt 0.013 -3.204 -2.374", "Pt 2.785 1.607 -2.379", "Pt -0.157 -0.093 4.556", "Pt 1.231 3.951 2.259", "Pt 4.039 -0.913 2.257", "Pt -4.154 2.414 -0.091", "Pt 0.016 -4.808 -0.090", "Pt -1.562 3.962 2.262", "Pt 2.652 -3.337 2.260", "Pt -2.778 -3.212 -2.400", "Pt -1.377 4.024 -2.393", "Pt 2.800 -3.207 -2.394", "Pt 4.191 -0.801 -2.399"], "at_the_reference": ["Ca 0.000 0.000 0.000", "Pt 1.403 2.431 0.004", "Pt 2.807 -0.002 0.002", "Pt -1.404 2.430 0.004", "Pt -2.808 -0.002 0.003", "Pt 1.403 -2.434 0.001", "Pt -1.404 -2.434 0.001", "Pt -0.001 1.624 -2.303", "Pt 1.407 0.810 2.305", "Pt 1.409 -0.816 -2.302", "Pt -1.408 0.810 2.305", "Pt -1.409 -0.816 -2.302", "Pt -0.001 -1.628 2.304", "Pt 2.778 1.603 -2.269", "Pt -2.778 1.603 -2.269", "Pt 2.779 -1.606 2.272", "Pt -2.780 -1.607 2.272", "Pt -0.001 -3.212 -2.271", "Pt 0.000 3.208 2.274", "Pt 4.180 2.412 0.002", "Pt 0.000 4.826 0.003", "Pt 4.180 -2.416 0.002", "Pt -1.393 4.023 -2.282", "Pt 0.000 1.606 4.556", "Pt 1.392 0.803 -4.556", "Pt 4.181 -0.808 -2.282", "Pt 0.000 -1.610 -4.555", "Pt 1.391 -0.806 4.556", "Pt -1.393 0.803 -4.555", "Pt 2.788 3.217 2.286"]}, "run_times": ["r²SCAN relaxation of the perfect crystal, in the DFT code (1 atoms): 16 s on 8 vCPUs (AMD EPYC).", "r²SCAN single points of the perfect crystal, in the DFT code (10 atoms): 279 s on 8 vCPUs (AMD EPYC).", "r²SCAN relaxations and single points along a slip, in the DFT code, 2 runs (10 atoms): 552 to 7,448 s each on 16 vCPUs (Intel Xeon, Intel Xeon 6975P-C).", "a search of a guest's sites and forms on the learned potential PET-MAD (120 atoms): 70 s on 16 vCPUs (AMD EPYC).", "r²SCAN runs of the wide cell without a guest, in the DFT code, 2 runs (120 atoms): 308 to 2,115 s each on 16 vCPUs (Intel Xeon 6975P-C).", "r²SCAN relaxation and single point of a guest at one site, in the DFT code, 4 runs (120 atoms): 2,544 to 2,894 s each on 32 vCPUs (AMD EPYC, AMD EPYC 9755, Intel Xeon).", "r²SCAN relaxation and single point of a guest at one site, in the DFT code (120 atoms): 102 s on one H100.", "PBEsol search for the perfect crystal's volume, in the DFT code (1 atoms): 5 s on 8 vCPUs (AMD EPYC).", "PBEsol single points on r²SCAN's structures, in the DFT code, 3 runs (120 atoms): 878 to 1,251 s each on 16 vCPUs (Intel Xeon, Intel Xeon 6975P-C).", "RPBE search for the perfect crystal's volume, in the DFT code (1 atoms): 5 s on 8 vCPUs (AMD EPYC).", "RPBE single points on r²SCAN's structures, in the DFT code, 3 runs (120 atoms): 963 to 1,148 s each on 16 vCPUs (AMD EPYC 9755, Intel Xeon 6975P-C)."]}